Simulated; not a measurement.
{"series": "Local modes of an interstitial O paired with another defect, in hexagonal La₂O₃", "what_changes": "the partner, with the pair's charge", "about": "These values are gathered from the members' own records, and the series may have further members that aren't given here. A pair of members is compared in the methods that have both. The methods disagree on it if two put it in opposite orders, each by more than any stated margin, and it's otherwise too close to tell if one is within that margin. Signs are counted likewise. A percentage is null where the mean size is within the margin. Agreement between methods doesn't show that they're right.", "quantities": [{"quantity": "the harmonic wavenumber of the highest local vibrational mode of the defect's light atoms and their neighbours, in cm⁻¹", "methods_and_checks": ["Plane-wave PAW DFT in VASP, by finite displacements, in cells of 64 to 224 sites. Each method relaxes the defect itself, on one fixed lattice. A mode counts as local only outside the host's phonon bands, so a defect with none may still vibrate faster than one whose mode lies in a gap between them. Another method's value is for the mode that is highest in r²SCAN, though it may not be that method's own highest. It's r²SCAN's value times their ratio, which may be from a smaller cell or fewer k-points. A small v is a vacancy. For modes of heavier atoms, r²SCAN passed a check against 45 measured lines in semiconductors, with none in an oxide. It found no mode for one. Its harmonic values of the rest were 2.0% off on average and 9% at worst, and its changes between defects in one host were 8% off, with the right sign in 269 of the 270 that were over 3%. HSE06 was about 2% off, and PBEsol and RPBE 3 to 4% too low."], "members": [{"member": "O_i–O_i(-2)", "note": "In r²SCAN it lies 68% above the host's phonon bands. The light atom with the largest share is O (49%), which is nearest to O at 1.46 Å and La at 2.46 Å.", "r²SCAN": 925.0, "HSE06": 1013.0, "PBEsol": 893.0, "RPBE": 875.0}, {"member": "Si_La–O_i(-1)", "note": "In r²SCAN it lies 64% above the host's phonon bands. The light atom with the largest share is O (62%), which is nearest to Si at 1.63 Å and La at 2.50 Å. Its form may be metastable in r²SCAN.", "r²SCAN": 905.0, "PBEsol": 870.0, "RPBE": 877.0}, {"member": "Ge_La–O_i(-1)", "note": "In r²SCAN it lies 41% above the host's phonon bands. The light atom with the largest share is O (82%), which is nearest to Ge at 1.74 Å and La at 2.48 Å. Its form may be metastable in r²SCAN. Its structure changed much as it was relaxed.", "r²SCAN": 778.0, "HSE06": 786.0, "PBEsol": 741.0, "RPBE": 742.0}, {"member": "Y_La–O_i(+2)", "note": "In r²SCAN it lies 67% above the host's phonon bands. The light atom with the largest share is O (31%), which is nearest to O at 1.47 Å and La at 2.51 Å. Its form may be metastable in r²SCAN.", "r²SCAN": 919.0, "PBEsol": 905.0}, {"member": "Y_La–O_i(-2)", "note": "In r²SCAN it lies 6% above the host's phonon bands. It's mostly a motion of the atoms about the light ones. Its form may be metastable in r²SCAN.", "r²SCAN": 585.0, "HSE06": 594.0, "PBEsol": 571.0, "RPBE": 578.0}, {"member": "Y_La–O_i(0)", "note": "In r²SCAN it lies 68% above the host's phonon bands. The light atom with the largest share is O (50%), which is nearest to O at 1.46 Å and Y at 2.32 Å.", "r²SCAN": 928.0, "HSE06": 1017.0, "PBEsol": 898.0, "RPBE": 880.0}, {"member": "Zr_La–O_i(+1)", "note": "In r²SCAN it lies 66% above the host's phonon bands. The light atom with the largest share is O (52%), which is nearest to O at 1.46 Å and Zr at 2.27 Å.", "r²SCAN": 917.0, "HSE06": 1008.0, "PBEsol": 887.0, "RPBE": 870.0}, {"member": "Zr_La–O_i(+2)", "note": "In r²SCAN it lies 83% above the host's phonon bands. The light atom with the largest share is O (48%), which is nearest to O at 1.37 Å and Zr at 2.28 Å.", "r²SCAN": 1010.0, "HSE06": 1206.0}, {"member": "Zr_La–O_i(-1)", "note": "In r²SCAN it lies 34% above the host's phonon bands. The light atom with the largest share is O (67%), which is nearest to Zr at 1.93 Å and O at 2.43 Å.", "r²SCAN": 742.0, "HSE06": 747.0, "PBEsol": 712.0, "RPBE": 724.0}, {"member": "Hf_La–O_i(+1)", "note": "In r²SCAN it lies 66% above the host's phonon bands. The light atom with the largest share is O (52%), which is nearest to O at 1.46 Å and Hf at 2.24 Å.", "r²SCAN": 914.0, "HSE06": 1005.0, "PBEsol": 882.0, "RPBE": 866.0}, {"member": "Hf_La–O_i(-1)", "note": "In r²SCAN it lies 35% above the host's phonon bands. The light atom with the largest share is O (67%), which is nearest to Hf at 1.94 Å and O at 2.43 Å. Its form may be metastable in r²SCAN.", "r²SCAN": 746.0, "HSE06": 751.0, "PBEsol": 723.0, "RPBE": 729.0}], "agreement": {"margin": 10.0, "all methods": {"on_each_member's_sign": {"agree": 11, "disagree": 0}, "on_each_pair's_order": {"agree": 39, "disagree": 1, "too_close_to_tell": 13}}, "PBEsol against r²SCAN": {"on_each_member's_sign": {"agree": 10, "disagree": 0}, "on_each_pair's_order": {"agree": 36, "disagree": 0, "too_close_to_tell": 9}, "mean_difference": -27.7, "mean_absolute_difference_as_percent_of_the_mean_size": 3.3, "mean_absolute_difference_in_changes_between_members_as_percent_of_their_mean_size": 7.2}, "HSE06 against r²SCAN": {"on_each_member's_sign": {"agree": 9, "disagree": 0}, "on_each_pair's_order": {"agree": 30, "disagree": 0, "too_close_to_tell": 6}, "mean_difference": 64.7, "mean_absolute_difference_as_percent_of_the_mean_size": 7.7, "mean_absolute_difference_in_changes_between_members_as_percent_of_their_mean_size": 46.0}, "RPBE against r²SCAN": {"on_each_member's_sign": {"agree": 9, "disagree": 0}, "on_each_pair's_order": {"agree": 26, "disagree": 0, "too_close_to_tell": 10}, "mean_difference": -33.2, "mean_absolute_difference_as_percent_of_the_mean_size": 4.0, "mean_absolute_difference_in_changes_between_members_as_percent_of_their_mean_size": 14.3}}}]}